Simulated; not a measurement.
{"title": "Diffusion of Fe through IrSi, as an interstitial", "series": ["Fe in silicides, between the sites", "Guests in IrSi, between the sites"], "method": "Plane-wave PAW DFT in our DFT code, in a neutral periodic cell of the ideal crystal, of fixed size, at 0 K, with no zero-point energy or spin–orbit coupling. The learned potential PET-OMat-S 1.0 proposed starting structures, and gives none of the values. r²SCAN relaxed them with quicker settings: a 2×2×2 k-mesh, a smearing of 0.2 eV, coarser grids, larger cores for a host's late metals, and plane waves that fade out around 390 eV. r²SCAN's energies are single points at those structures, on a 6×6×5 mesh (interpolated from a coarser one) with that cutoff at 570 eV and a search for lower electronic and magnetic states, and are extrapolated from a smearing of 0.1 eV to none. PBEsol, RPBE and optB86b-vdW gave single points on the coarse mesh, with spin only where r²SCAN has moments and with those structures stretched to each one's own lattice, and take r²SCAN's correction for the mesh.", "search": "The potential found 14 forms and tried 55 paths between them. r²SCAN then made 19 relaxations, screened the saddles that could matter by single points, and made 10 climbing-image elastic bands, from bent starts. No saddle's vibrations were calculated. The search lets the guest push out a host atom that stays near, but adds no other defect to the ideal crystal. This is diffusion through the perfect lattice, while in a real film grain boundaries are often much faster.", "definitions": "The migration barrier is the highest saddle of the lowest path found on which the guest can travel without end, over the defect's lowest form. The highest saddle over the guest's own element is the solution energy plus the barrier. The guest comes from body-centred cubic Fe, whose atoms' moments, in μB, are 2.6 in r²SCAN, 2.1 in PBEsol, 2.2 in RPBE and 2.1 in optB86b-vdW. A relaxation volume is by how much the defect would swell the crystal at a fixed shape (which the bulk modulus also assumes), and directions are on the conventional cell's three axes.", "known_errors": "Interstitials' barriers in compounds haven't been checked against measurements. In tests, a final mesh 1.6 times as dense moved 9 barriers by 0.01 eV on average (0.4% of their size, and 0.03 eV at most), and 21 vacancies' formation energies by 0.03 eV on average (1.4% of their size, and 0.13 eV at most). Cells of twice the size moved 14 barriers by 0.09 eV on average (3.0% of their size, and 0.39 eV at most), and 12 vacancies' formation energies by 0.07 eV on average (2.3% of their size, and 0.29 eV at most). VASP in our DFT code's place moved 7 barriers by 0.01 eV on average (0.3% of their size, and 0.02 eV at most), and 4 vacancies' formation energies by 0.01 eV on average (0.3% of their size, and 0.02 eV at most). The search can miss a lower path or form. Of 53 routes that a test searched again, twice as hard and with other potentials, 4 ended with a saddle or a resting form over 0.1 eV lower, and 2 with one that much higher, by up to 23% of the barrier. ", "host": {"name": "IrSi", "structure": "MnP type", "space_group": "Pnma (62)", "r²SCAN lattice constants, Å": [5.54, 3.259, 6.265], "r²SCAN bulk modulus, GPa": 242, "supercell": "96 sites, at least 11.61 Å from their images", "formation energy, eV per atom": {"r²SCAN": -0.73, "PBEsol": -0.73, "RPBE": -0.66, "optB86b-vdW": -0.65}, "r²SCAN mean Bader charges, e": {"Ir": -1.32, "Si": 1.32}, "r²SCAN chemical potentials, in eV from the pure elements'": {"Ir-rich": {"Ir": 0.0, "Si": -1.46}, "Si-rich": {"Ir": -1.46, "Si": 0.0}}}, "values": {"migration barrier, eV": {"r²SCAN": 1.84, "PBEsol": 2.2, "RPBE": 1.99, "optB86b-vdW": 2.27}, "solution energy, eV": {"r²SCAN": 1.48, "PBEsol": 1.19, "RPBE": 1.15, "optB86b-vdW": 1.03}, "highest saddle over the guest's own element, eV": {"r²SCAN": 3.31, "PBEsol": 3.39, "RPBE": 3.14, "optB86b-vdW": 3.3}, "directions": "That barrier is for travel along [0 1 0] or any equivalent.", "migration barrier within the (1 0 0) plane or any equivalent, eV": {"r²SCAN": 1.9, "PBEsol": 2.41, "RPBE": 2.08, "optB86b-vdW": 2.34}, "migration barrier in all three dimensions, eV": {"r²SCAN": 2.04, "PBEsol": 2.45, "RPBE": 2.13, "optB86b-vdW": 2.34}, "agreement": "r²SCAN, PBEsol, RPBE and optB86b-vdW put the migration barrier from 1.84 to 2.27 eV, a spread of 23% of r²SCAN's value."}, "rates": {"about": "Each is log₁₀ of a rate in s⁻¹, as ν exp(−E/kT) with that functional's energy. ν is 5.7 THz, the frequency in a sine-shaped well of the limiting hop's r²SCAN height, length and mass. That leaves out the entropy and the number of equivalent hops, which can add two or more decades, and an error of 0.1 eV is 0.75 decades at 400 °C.", "one interstitial's passages over the highest saddle": {"100 °C": {"r²SCAN": -12.1, "PBEsol": -17.0, "RPBE": -14.1, "optB86b-vdW": -17.9}, "400 °C": {"r²SCAN": -1.0, "PBEsol": -3.7, "RPBE": -2.1, "optB86b-vdW": -4.2}, "800 °C": {"r²SCAN": 4.1, "PBEsol": 2.4, "RPBE": 3.4, "optB86b-vdW": 2.1}}}, "the lowest form, in r²SCAN": {"form": "The guest lies off the sites, 1.91 Å from the nearest.", "guest's nearest atoms' distances, Å": {"Si": [2.19, 2.19, 2.19, 2.33], "Ir": [2.5, 2.5, 2.62, 2.62, 2.62, 2.66]}, "guest's Bader charge, e": -0.2, "guest's Bader volume, Å³": 10.0, "guest's moment, μB": 1.79, "relaxation volume, Å³": 12.2, "atoms around the guest (x y z from it, Å)": "Si -0.03 -1.85 -1.17; Si -0.03 1.86 -1.17; Si 2.19 0.00 -0.05; Si -0.86 0.00 2.16; Ir 1.00 -1.90 1.27; Ir 1.00 1.90 1.27; Ir -1.79 0.00 -1.91; Ir -1.76 -1.81 0.70; Ir -1.76 1.81 0.70; Ir 0.95 0.00 -2.48; Si -3.48 0.00 -0.18"}, "the highest saddle, in r²SCAN": {"on a hop in which": "the guest moves 1.8 Å and an atom of Si moves 1.74 Å", "guest's nearest atoms' distances, Å": {"Si": [2.22, 2.35, 2.81, 2.86], "Ir": [2.42, 2.44, 2.63, 2.67]}, "guest's Bader charge, e": 0.45, "guest's Bader volume, Å³": 10.7, "guest's moment, μB": 2.9, "relaxation volume, Å³": 14.5, "atoms around the guest (x y z from it, Å)": "Si 0.22 -0.53 -2.15; Si -2.07 1.05 0.38; Ir -0.97 -0.73 2.09; Ir 1.90 -0.69 1.36; Ir 1.80 1.23 -1.48; Ir -0.99 1.45 -2.01; Si 0.07 2.78 -0.39; Si -1.92 -2.10 0.31; Si 0.78 0.99 2.76; Ir 1.76 -2.25 -1.42; Ir -1.01 -2.45 -1.91; Ir 1.82 2.53 1.25; Ir -0.95 2.67 1.81"}, "path": {"about": "Energies here are r²SCAN's with the quicker settings, over form A, which is the lowest with the final ones. These hops can be repeated without end, and each round advances the guest by 3.26 Å along [0 1 0] on average.", "forms": {"A": {"energy, eV": 0.0, "form": "The guest lies off the sites, 1.91 Å from the nearest."}, "B": {"energy, eV": 1.54, "form": "The guest is on a site of Si, 0.3 Å from its centre. An atom of Si lies off the sites, 2.18 Å from the guest."}}, "hops": [{"from": "A", "to": "B", "in which": "the guest moves 1.8 Å and an atom of Si moves 1.74 Å", "top, eV": 1.81}, {"from": "B", "to": "A", "in which": "the guest moves 1.8 Å and an atom of Si moves 1.74 Å", "top, eV": 1.81}]}, "run_times": ["r²SCAN relaxation of the perfect supercell, in our DFT code (96 atoms): 40 s on 16 vCPUs (AMD EPYC).", "r²SCAN single points at the full cutoff, on the fine mesh with a search for lower electronic states, and on the coarse mesh, in our DFT code, 6 runs (96 to 97 atoms): 26 to 51 s each on one H100.", "single points in PBEsol, RPBE, optB86b-vdW, in our DFT code, 2 runs (96 to 97 atoms): 12 to 90 s each on one H100.", "relaxations of a reference crystal or molecule in each functional, in our DFT code, 8 runs (1 to 8 atoms): 8 to 105 s each on 8 vCPUs (AMD EPYC).", "a search for forms and paths with the learned potential PET-OMat-S 1.0, which only proposes structures (97 atoms): 515 s on 8 vCPUs (AMD EPYC).", "a stretch of the search for the lowest path, which is many r²SCAN relaxations and elastic bands, in our DFT code (97 atoms): 570 s on one H100."]}